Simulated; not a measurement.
{"series": "Selective deposition: Hf(NO₃)₄ [tetrakis(nitrato)hafnium] on a layer of each inhibitor on amorphous Si₃N₄ with 4.3 NH₂ and 4.3 NH per nm²", "what_changes": "the inhibitor", "about": "These values are gathered from the members' own records, and the series may have further members that aren't given here. A pair of members is compared in the methods that have both. The methods disagree on it if two put it in opposite orders, each by more than any stated margin, and it's otherwise too close to tell if one is within that margin. Signs are counted likewise. A percentage is null where the mean size is within the margin. Agreement between methods doesn't show that they're right.", "quantities": [{"quantity": "the whole precursor's adsorption energy on the full layer, in eV", "methods_and_checks": ["Plane-wave PAW DFT on slabs in the DFT code. Learned potentials proposed the structures, r²SCAN+rVV10 converged them, and any other method is a single point on those. Energies have no zero-point terms. Each member has the fastest of its searched reactions, by transition-state theory at 250 °C and 10 Pa, so the sort can change along the series. A product can fall back until its by-product leaves, or until a further step uses it up, which is assumed to take a second. An H atom that splits off an arriving molecule on a metal is assumed not to return. The layer is one packing in a small periodic cell, on an ideal slab, and a missing molecule repeats in every cell. A real layer has a range of gaps, and boundaries and dirt, and can spread aside to make room. A co-reactant can also change it, as by hydrolysing a silane's remaining ligands. So these numbers don't say whether a real film grows. No barrier in a layer has been checked against a measurement. Forty cases on layers were searched again, from another seed and with twice the effort. In r²SCAN+rVV10, 76 bound states moved by 0.06 eV on average (5% of the binding), and three were lower by 0.2 to 0.9 eV. 126 reactions' tops moved by 0.15 eV (13% of their mean distance from the gas's level): 12 were lower by 0.2 to 1.3 eV, and 14 higher by 0.2 to 1.0. So the fastest rate at 250 °C moved over a hundredfold on 17 of 75 faces. Both searches share their potentials and their rules for sites, and can miss the same path. These are calculated steps on ideal slabs, and no forecast of whether or where a film grows, even where the methods agree. A rule that we built on such steps called 22 of 50 published cases of selective deposition rightly (44%), where always saying “no selectivity” gets 25."], "members": [{"member": "AcOH [acetic acid]", "r²SCAN+rVV10": -1.35, "rev-vdW-DF2": -1.1, "optB88-vdW": -1.41, "HSE06-D3(BJ)": -1.16, "ωB97M-V": -1.38}, {"member": "Hacac [acetylacetone (enol)]", "r²SCAN+rVV10": -1.66, "rev-vdW-DF2": -1.44, "optB88-vdW": -1.7, "HSE06-D3(BJ)": -1.5, "ωB97M-V": -1.61}], "agreement": {"margin": 0.1, "all methods": {"on_each_member's_sign": {"agree": 2, "disagree": 0}, "on_each_pair's_order": {"agree": 1, "disagree": 0}}, "rev-vdW-DF2 against r²SCAN+rVV10": {"on_each_member's_sign": {"agree": 2, "disagree": 0}, "on_each_pair's_order": {"agree": 1, "disagree": 0}, "mean_difference": 0.235, "mean_absolute_difference_as_percent_of_the_mean_size": 15.6, "mean_absolute_difference_in_changes_between_members_as_percent_of_their_mean_size": 9.7}, "optB88-vdW against r²SCAN+rVV10": {"on_each_member's_sign": {"agree": 2, "disagree": 0}, "on_each_pair's_order": {"agree": 1, "disagree": 0}, "mean_difference": -0.05, "mean_absolute_difference_as_percent_of_the_mean_size": 3.3, "mean_absolute_difference_in_changes_between_members_as_percent_of_their_mean_size": 6.5}, "HSE06-D3(BJ) against r²SCAN+rVV10": {"on_each_member's_sign": {"agree": 2, "disagree": 0}, "on_each_pair's_order": {"agree": 1, "disagree": 0}, "mean_difference": 0.175, "mean_absolute_difference_as_percent_of_the_mean_size": 11.6, "mean_absolute_difference_in_changes_between_members_as_percent_of_their_mean_size": 9.7}, "ωB97M-V against r²SCAN+rVV10": {"on_each_member's_sign": {"agree": 2, "disagree": 0}, "on_each_pair's_order": {"agree": 1, "disagree": 0}, "mean_difference": 0.01, "mean_absolute_difference_as_percent_of_the_mean_size": 2.7, "mean_absolute_difference_in_changes_between_members_as_percent_of_their_mean_size": 25.8}}}, {"quantity": "the energy of the fastest reaction's top on the full layer, from the reactants, in eV", "methods_and_checks": ["Plane-wave PAW DFT on slabs in the DFT code. Learned potentials proposed the structures, r²SCAN+rVV10 converged them, and any other method is a single point on those. Energies have no zero-point terms. Each member has the fastest of its searched reactions, by transition-state theory at 250 °C and 10 Pa, so the sort can change along the series. A product can fall back until its by-product leaves, or until a further step uses it up, which is assumed to take a second. An H atom that splits off an arriving molecule on a metal is assumed not to return. The layer is one packing in a small periodic cell, on an ideal slab, and a missing molecule repeats in every cell. A real layer has a range of gaps, and boundaries and dirt, and can spread aside to make room. A co-reactant can also change it, as by hydrolysing a silane's remaining ligands. So these numbers don't say whether a real film grows. No barrier in a layer has been checked against a measurement. Forty cases on layers were searched again, from another seed and with twice the effort. In r²SCAN+rVV10, 76 bound states moved by 0.06 eV on average (5% of the binding), and three were lower by 0.2 to 0.9 eV. 126 reactions' tops moved by 0.15 eV (13% of their mean distance from the gas's level): 12 were lower by 0.2 to 1.3 eV, and 14 higher by 0.2 to 1.0. So the fastest rate at 250 °C moved over a hundredfold on 17 of 75 faces. Both searches share their potentials and their rules for sites, and can miss the same path. These are calculated steps on ideal slabs, and no forecast of whether or where a film grows, even where the methods agree. A rule that we built on such steps called 22 of 50 published cases of selective deposition rightly (44%), where always saying “no selectivity” gets 25."], "members": [{"member": "AcOH [acetic acid]", "note": "N–H* + Hf(NO₃)₄ → N–Hf(NO₃)₃* + HNO₃. Its top is a constrained structure, and no saddle.", "r²SCAN+rVV10": 0.35, "rev-vdW-DF2": 0.8, "optB88-vdW": 0.38, "HSE06-D3(BJ)": 0.78, "ωB97M-V": 0.24}, {"member": "Hacac [acetylacetone (enol)]", "note": "[C₅H₇O₂]* + Hf(NO₃)₄ → NO₃* + [C₅H₇O₂]Hf(NO₃)₃, where the inhibitor's group is in square brackets. Its top is a constrained structure, and no saddle.", "r²SCAN+rVV10": 2.68, "rev-vdW-DF2": 2.96, "optB88-vdW": 2.58, "HSE06-D3(BJ)": 3.4, "ωB97M-V": 2.71}], "agreement": {"margin": 0.1, "all methods": {"on_each_member's_sign": {"agree": 2, "disagree": 0}, "on_each_pair's_order": {"agree": 1, "disagree": 0}}, "rev-vdW-DF2 against r²SCAN+rVV10": {"on_each_member's_sign": {"agree": 2, "disagree": 0}, "on_each_pair's_order": {"agree": 1, "disagree": 0}, "mean_difference": 0.365, "mean_absolute_difference_as_percent_of_the_mean_size": 24.1, "mean_absolute_difference_in_changes_between_members_as_percent_of_their_mean_size": 7.3}, "optB88-vdW against r²SCAN+rVV10": {"on_each_member's_sign": {"agree": 2, "disagree": 0}, "on_each_pair's_order": {"agree": 1, "disagree": 0}, "mean_difference": -0.035, "mean_absolute_difference_as_percent_of_the_mean_size": 4.3, "mean_absolute_difference_in_changes_between_members_as_percent_of_their_mean_size": 5.6}, "HSE06-D3(BJ) against r²SCAN+rVV10": {"on_each_member's_sign": {"agree": 2, "disagree": 0}, "on_each_pair's_order": {"agree": 1, "disagree": 0}, "mean_difference": 0.575, "mean_absolute_difference_as_percent_of_the_mean_size": 38.0, "mean_absolute_difference_in_changes_between_members_as_percent_of_their_mean_size": 12.4}, "ωB97M-V against r²SCAN+rVV10": {"on_each_member's_sign": {"agree": 2, "disagree": 0}, "on_each_pair's_order": {"agree": 1, "disagree": 0}, "mean_difference": -0.04, "mean_absolute_difference_as_percent_of_the_mean_size": 4.6, "mean_absolute_difference_in_changes_between_members_as_percent_of_their_mean_size": 6.0}}}, {"quantity": "the whole precursor's adsorption energy on the layer with one molecule missing, in eV", "methods_and_checks": ["Plane-wave PAW DFT on slabs in the DFT code. Learned potentials proposed the structures, r²SCAN+rVV10 converged them, and any other method is a single point on those. Energies have no zero-point terms. Each member has the fastest of its searched reactions, by transition-state theory at 250 °C and 10 Pa, so the sort can change along the series. A product can fall back until its by-product leaves, or until a further step uses it up, which is assumed to take a second. An H atom that splits off an arriving molecule on a metal is assumed not to return. The layer is one packing in a small periodic cell, on an ideal slab, and a missing molecule repeats in every cell. A real layer has a range of gaps, and boundaries and dirt, and can spread aside to make room. A co-reactant can also change it, as by hydrolysing a silane's remaining ligands. So these numbers don't say whether a real film grows. No barrier in a layer has been checked against a measurement. Forty cases on layers were searched again, from another seed and with twice the effort. In r²SCAN+rVV10, 76 bound states moved by 0.06 eV on average (5% of the binding), and three were lower by 0.2 to 0.9 eV. 126 reactions' tops moved by 0.15 eV (13% of their mean distance from the gas's level): 12 were lower by 0.2 to 1.3 eV, and 14 higher by 0.2 to 1.0. So the fastest rate at 250 °C moved over a hundredfold on 17 of 75 faces. Both searches share their potentials and their rules for sites, and can miss the same path. These are calculated steps on ideal slabs, and no forecast of whether or where a film grows, even where the methods agree. A rule that we built on such steps called 22 of 50 published cases of selective deposition rightly (44%), where always saying “no selectivity” gets 25."], "members": [{"member": "AcOH [acetic acid]", "r²SCAN+rVV10": -1.47, "rev-vdW-DF2": -1.07, "optB88-vdW": -1.51, "HSE06-D3(BJ)": -1.15, "ωB97M-V": -1.62}, {"member": "Hacac [acetylacetone (enol)]", "r²SCAN+rVV10": -1.72, "rev-vdW-DF2": -1.51, "optB88-vdW": -1.83, "HSE06-D3(BJ)": -1.45, "ωB97M-V": -1.67}], "agreement": {"margin": 0.1, "all methods": {"on_each_member's_sign": {"agree": 2, "disagree": 0}, "on_each_pair's_order": {"agree": 0, "disagree": 0, "too_close_to_tell": 1}}, "rev-vdW-DF2 against r²SCAN+rVV10": {"on_each_member's_sign": {"agree": 2, "disagree": 0}, "on_each_pair's_order": {"agree": 1, "disagree": 0}, "mean_difference": 0.305, "mean_absolute_difference_as_percent_of_the_mean_size": 19.1, "mean_absolute_difference_in_changes_between_members_as_percent_of_their_mean_size": 76.0}, "optB88-vdW against r²SCAN+rVV10": {"on_each_member's_sign": {"agree": 2, "disagree": 0}, "on_each_pair's_order": {"agree": 1, "disagree": 0}, "mean_difference": -0.075, "mean_absolute_difference_as_percent_of_the_mean_size": 4.7, "mean_absolute_difference_in_changes_between_members_as_percent_of_their_mean_size": 28.0}, "HSE06-D3(BJ) against r²SCAN+rVV10": {"on_each_member's_sign": {"agree": 2, "disagree": 0}, "on_each_pair's_order": {"agree": 1, "disagree": 0}, "mean_difference": 0.295, "mean_absolute_difference_as_percent_of_the_mean_size": 18.5, "mean_absolute_difference_in_changes_between_members_as_percent_of_their_mean_size": 20.0}, "ωB97M-V against r²SCAN+rVV10": {"on_each_member's_sign": {"agree": 2, "disagree": 0}, "on_each_pair's_order": {"agree": 0, "disagree": 0, "too_close_to_tell": 1}, "mean_difference": -0.05, "mean_absolute_difference_as_percent_of_the_mean_size": 6.3, "mean_absolute_difference_in_changes_between_members_as_percent_of_their_mean_size": 80.0}}}, {"quantity": "the energy of the fastest reaction's top on the layer with one molecule missing, from the reactants, in eV", "methods_and_checks": ["Plane-wave PAW DFT on slabs in the DFT code. Learned potentials proposed the structures, r²SCAN+rVV10 converged them, and any other method is a single point on those. Energies have no zero-point terms. Each member has the fastest of its searched reactions, by transition-state theory at 250 °C and 10 Pa, so the sort can change along the series. A product can fall back until its by-product leaves, or until a further step uses it up, which is assumed to take a second. An H atom that splits off an arriving molecule on a metal is assumed not to return. The layer is one packing in a small periodic cell, on an ideal slab, and a missing molecule repeats in every cell. A real layer has a range of gaps, and boundaries and dirt, and can spread aside to make room. A co-reactant can also change it, as by hydrolysing a silane's remaining ligands. So these numbers don't say whether a real film grows. No barrier in a layer has been checked against a measurement. Forty cases on layers were searched again, from another seed and with twice the effort. In r²SCAN+rVV10, 76 bound states moved by 0.06 eV on average (5% of the binding), and three were lower by 0.2 to 0.9 eV. 126 reactions' tops moved by 0.15 eV (13% of their mean distance from the gas's level): 12 were lower by 0.2 to 1.3 eV, and 14 higher by 0.2 to 1.0. So the fastest rate at 250 °C moved over a hundredfold on 17 of 75 faces. Both searches share their potentials and their rules for sites, and can miss the same path. These are calculated steps on ideal slabs, and no forecast of whether or where a film grows, even where the methods agree. A rule that we built on such steps called 22 of 50 published cases of selective deposition rightly (44%), where always saying “no selectivity” gets 25."], "members": [{"member": "AcOH [acetic acid]", "note": "N–H* + Hf(NO₃)₄ → N–Hf(NO₃)₃* + HNO₃.", "r²SCAN+rVV10": -0.15, "rev-vdW-DF2": 0.2, "optB88-vdW": -0.2, "HSE06-D3(BJ)": 0.2, "ωB97M-V": -0.18}, {"member": "Hacac [acetylacetone (enol)]", "note": "N–H* + Hf(NO₃)₄ → N–Hf(NO₃)₃* + HNO₃. Its top is a constrained structure, and no saddle. The path was still rising at its top, so the true one may be higher, unless that rise was only the springs' strain.", "r²SCAN+rVV10": 0.95, "rev-vdW-DF2": 1.31, "optB88-vdW": 0.9, "HSE06-D3(BJ)": 1.56, "ωB97M-V": 1.01}], "agreement": {"margin": 0.1, "all methods": {"on_each_member's_sign": {"agree": 1, "disagree": 1}, "on_each_pair's_order": {"agree": 1, "disagree": 0}}, "rev-vdW-DF2 against r²SCAN+rVV10": {"on_each_member's_sign": {"agree": 1, "disagree": 1}, "on_each_pair's_order": {"agree": 1, "disagree": 0}, "mean_difference": 0.355, "mean_absolute_difference_as_percent_of_the_mean_size": 64.5, "mean_absolute_difference_in_changes_between_members_as_percent_of_their_mean_size": 0.9}, "optB88-vdW against r²SCAN+rVV10": {"on_each_member's_sign": {"agree": 2, "disagree": 0}, "on_each_pair's_order": {"agree": 1, "disagree": 0}, "mean_difference": -0.05, "mean_absolute_difference_as_percent_of_the_mean_size": 9.1, "mean_absolute_difference_in_changes_between_members_as_percent_of_their_mean_size": 0.0}, "HSE06-D3(BJ) against r²SCAN+rVV10": {"on_each_member's_sign": {"agree": 1, "disagree": 1}, "on_each_pair's_order": {"agree": 1, "disagree": 0}, "mean_difference": 0.48, "mean_absolute_difference_as_percent_of_the_mean_size": 87.3, "mean_absolute_difference_in_changes_between_members_as_percent_of_their_mean_size": 23.6}, "ωB97M-V against r²SCAN+rVV10": {"on_each_member's_sign": {"agree": 2, "disagree": 0}, "on_each_pair's_order": {"agree": 1, "disagree": 0}, "mean_difference": 0.015, "mean_absolute_difference_as_percent_of_the_mean_size": 8.2, "mean_absolute_difference_in_changes_between_members_as_percent_of_their_mean_size": 8.2}}}]}